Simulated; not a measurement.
{"series": "The slip by 1/6[1 1 -2] on (1 1 1), in the glide set in zinc-blende BN, by free carriers", "what_changes": "the free carriers", "about": "These values are gathered from the members' own records, and the series may have further members that aren't given here. A pair of members is compared in the methods that have both. The methods disagree on it if two put it in opposite orders, each by more than any stated margin, and it's otherwise too close to tell if one is within that margin. Signs are counted likewise. A percentage is null where the mean size is within the margin. Agreement between methods doesn't show that they're right.", "quantities": [{"quantity": "the highest energy on the straight path, in mJ/m²", "methods_and_checks": [{"for": ["10×10²⁰ free electrons per cm³", "2×10²⁰ free electrons per cm³", "2×10²⁰ free holes per cm³", "10×10²⁰ free holes per cm³"], "about": "r²SCAN relaxed a member in the DFT code, with plane waves and PAW, and any other functional is a single point on that structure, scaled to its own volume but for HSE06 and TASK. The carriers have a uniform background of opposite charge in place of dopants, in the neutral crystal's lattice. The smearing weakens their binding, and a deep level can draw only on the carriers of this short cell. The energy of slip hasn't been checked against measurements. The effect of strain or of carriers hasn't been checked against measurements."}, {"for": ["none"], "about": "r²SCAN relaxed a member in the DFT code, with plane waves and PAW, and any other functional is a single point on that structure, scaled to its own volume but for HSE06 and TASK. The energy of slip hasn't been checked against measurements."}], "members": [{"member": "10×10²⁰ free electrons per cm³", "r2SCAN": 3458.0, "HSE06": 3579.0, "PBEsol": 3491.0, "LDA": 3652.0}, {"member": "2×10²⁰ free electrons per cm³", "r2SCAN": 3537.0, "HSE06": 3662.0, "PBEsol": 3567.0, "LDA": 3739.0}, {"member": "none", "r2SCAN": 3567.0, "HSE06": 3695.0, "PBEsol": 3597.0, "LDA": 3775.0}, {"member": "2×10²⁰ free holes per cm³", "r2SCAN": 3435.0, "HSE06": 3554.0, "PBEsol": 3469.0, "LDA": 3643.0}, {"member": "10×10²⁰ free holes per cm³", "r2SCAN": 3094.0, "HSE06": 3155.0, "PBEsol": 3143.0, "LDA": 3311.0}], "agreement": {"margin": 5.0, "all methods": {"on_each_member's_sign": {"agree": 5, "disagree": 0}, "on_each_pair's_order": {"agree": 10, "disagree": 0}}, "HSE06 against r2SCAN": {"on_each_member's_sign": {"agree": 5, "disagree": 0}, "on_each_pair's_order": {"agree": 10, "disagree": 0}, "mean_difference": 111.0, "mean_absolute_difference_as_percent_of_the_mean_size": 3.2, "mean_absolute_difference_in_changes_between_members_as_percent_of_their_mean_size": 13.4}, "PBEsol against r2SCAN": {"on_each_member's_sign": {"agree": 5, "disagree": 0}, "on_each_pair's_order": {"agree": 10, "disagree": 0}, "mean_difference": 35.2, "mean_absolute_difference_as_percent_of_the_mean_size": 1.0, "mean_absolute_difference_in_changes_between_members_as_percent_of_their_mean_size": 4.0}, "LDA against r2SCAN": {"on_each_member's_sign": {"agree": 5, "disagree": 0}, "on_each_pair's_order": {"agree": 10, "disagree": 0}, "mean_difference": 206.0, "mean_absolute_difference_as_percent_of_the_mean_size": 6.0, "mean_absolute_difference_in_changes_between_members_as_percent_of_their_mean_size": 5.0}}}]}